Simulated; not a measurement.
{"formula": "GdO(IO3)", "space_group": "Pca2_1", "property": "effective masses", "method": {"name": "r²SCAN+rVV10 without spin–orbit coupling or phonons, as the bare bands' conductivity masses, averaged over each edge's carriers at 300 K", "program": "The DFT code and BoltzTraP2 26.3.1", "known_error": "We have no test on magnets, whose masses depend strongly on the functional."}, "notes": ["The layers lie in the ac plane.", "A carrier's mass is the harmonic mean over directions.", "The distance to the next band is the least at one k-point, among the states within 0.1 eV of the edge.", "Spin–orbit coupling on its heavy atoms can change the masses markedly.", "The moments are held in their order, which a real crystal may have lost at 300 K. Another order, even of nearly the same energy, can halve or double a heavy mass.", "Values are capped at 50 mₑ. A heavier mass is only rough, and the interpolation's noise can make it far too light.", "Coordinates of k are in the reciprocal axes of the conventional cell.", "The remaining notes are on the crystal's structure and ground state.", "The gap in r²SCAN+rVV10 is typically 20 to 30% too narrow, by our tests.", "r²SCAN+rVV10 can choose the wrong magnetic order, or give one to a crystal that really has none."], "values": {"electron_mass_mₑ": 0.96, "electron_masses_by_direction_mₑ": {"along c": 0.56, "along a": 0.8, "along b": 12}, "electron_mass_within_layers_mₑ": 0.66, "electron_density_of_states_mass_mₑ": 1.3, "effective_density_of_conduction_states_at_300_K_per_cm3": 3.7e+19, "conduction_bottom_at": "Γ", "distance_to_the_next_conduction_band_of_its_spin_eV": 0.18, "hole_mass_mₑ": 2.5, "hole_masses_by_direction_mₑ": {"along c": 1.2, "along a": 2.8, "along b": "over 50"}, "hole_mass_within_layers_mₑ": 1.6, "hole_density_of_states_mass_mₑ": 5.1, "effective_density_of_valence_states_at_300_K_per_cm3": 2.9e+20, "valence_top_at": "zone-boundary point k = (0.5, 0.5, 0)", "distance_to_the_next_valence_band_of_its_spin_eV": 0.0}, "structure": {"cell": {"a": 5.605, "b": 10.886, "c": 5.583}, "sites": [["Gd", "4a", 0.01, 0.1035, 0], ["I", "4a", 0.0042, 0.3625, 0.4934], ["O", "4a", 0.1357, 0.2202, 0.382], ["O", "4a", 0.1442, 0.7183, 0.2445], ["O", "4a", 0.244, 0.9907, 0.7498], ["O", "4a", 0.2524, 0.4365, 0.1579]], "relaxed_in": "r²SCAN+rVV10", "starting_structure": "a guess, made by putting other elements into another crystal's structure, and relaxing or resizing it with learned potentials"}, "ground_state": {"method": "r²SCAN+rVV10", "program": "dft", "energy_above_hull_meV_per_atom": 0, "magnetic_order": "antiferromagnetic"}, "notes_on_the_results": {"notes": ["Holes, whose edge lies at the zone-boundary point k = (0.5, 0.5, 0): 1.17 mₑ along c, 2.84 along a and 390 along b, with a harmonic mean of 2.48. Within the layers the mass runs from 1.17 mₑ along c to 2.84 along a, with a harmonic mean of 1.65. Their density-of-states mass, with all bands and valleys, is 5.06 mₑ. At the edge's own wavevector, the next band of its spin lies 0.02 eV lower. Among the states within 0.1 eV of the edge, that vertical distance falls to zero."]}, "run_times": {"this_property": ["r²SCAN+rVV10 single point with band energies, 5 runs (24 atoms, 144 k-points, spin-polarised): from 95 s (bands at 57 k-points) to 5.6 min (bands at 320 k-points) on 16 vCPUs (Intel Xeon), summing to 19 min.", "BoltzTraP2, band interpolation and Boltzmann transport (24 atoms, 16 bands, 565 irreducible k-points): 7 s on 4 vCPUs (Intel Xeon).", "Together these used 5.2 vCPU-hours."]}}